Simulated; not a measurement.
{"material": "P-4m2 Si₃Ge(112) [diamond structure (110)] on F-43m VFeSb(110)", "family": "junctions of semiconductors and insulators", "design": {"substrate": "VFeSb", "film": "Si3Ge", "fit": 1}, "method": "One abrupt interface between two stoichiometric slabs in vacuum, at 0 K, with the film strained to the substrate. Indices are on the axes of each space group's standard setting. Each crystal was relaxed beforehand in r²SCAN+rVV10 in VASP. The learned potential PET-MAD ranked its faces and endings, and with D3 chose the arrangement, and but for magnetic metals and some other magnets set the film's thinning and inner displacements and each slab's far face, which DFT holds as they are. r²SCAN+rVV10 in our DFT code (PAW, 480 eV, dipole correction) relaxed up to 6 Å on each side of the interface, and the same atoms of each slab alone, for up to three pairs of endings. The values are those of the pair with the highest work of separation less the cost of its two cuts, which is the potential's less what the bare slabs gain in DFT. Band edges are those of the unstrained bulk crystals in HSE06, plus any spin–orbit shift from r²SCAN in VASP, lined up by the atoms' potentials in each slab's middle, and followed to the interface along any field there.", "check_against_measurements": {"summary": "The valence offsets were compared with published measurements on 103 pairs, whatever face was measured, and the conduction offsets on 40, many of them derived from measured gaps. They were 0.91 and 0.93 eV off (root mean square). Half of the valence offsets were within 0.38 eV, but 19 missed by over 1 eV, and the worst by 3.9 eV. Sorted afterwards, those with a face that is said to be made neutral by a partly filled plane, or with a warning of a field, did no better than predicting no change, and those with a gap of over 6 eV were about 1.2 eV off. The work and the dipole are unchecked. About a fifth of the library was added after this comparison: most of its magnets, ordered alloys and semimetals, every crystal of over 24 atoms, and those with Pr, Nd or a noble gas.", "properties": {"valence offset": {"bar": "missed, with a mean error in a change of 0.92 eV, against a bar of 0.35 and 1.76 for predicting no change", "least_change_taken_as_resolved": "0.95 eV"}, "conduction offset": {"bar": "missed, with a mean error in a change of 0.70 eV, against a bar of 0.35 and 1.42 for predicting no change", "least_change_taken_as_resolved": "0.95 eV"}}}, "known_limit": "Our DFT code often warns that a k-mesh, which is shifted off Γ, lacks the crystal's symmetry. For 107 bulk crystals with that warning, the HSE06 gaps were within 0.1 eV of VASP's. Its effect on the slabs is untested.", "warnings": ["Si₃Ge is a small ordered cell, which stands for a crystal whose mixed atoms are usually disordered. Its gap and band edges may differ from a random one's by a few tenths of an eV.", "Nothing tests how far the two crystals would react in time, or whether this interface could be grown. Other faces, endings or oxygen contents can give very different values."], "caution": "Some of these results are doubtful; see the notes after them.", "substrate": {"formula": "VFeSb", "space_group": "F-43m", "lattice_lengths_A": [5.738, 5.738, 5.738], "face": "(110)", "cells_in_the_ending": 1, "outer_planes_before_relaxing": "VFeSb, VFeSb at 2.0 Å", "on_the_relaxed_bare_face": "each element's outermost atom lies at a depth of 0.0 Å for Sb, 0.4 Å for Fe and 0.5 Å for V", "hse06_gap_eV": 1.44, "r2scan_rvv10_gap_without_spin_orbit_coupling_eV": 0.6, "spin_orbit_coupling_included": true, "bare_ionisation_energy_eV": 4.92, "bare_electron_affinity_eV": 3.47}, "film": {"formula": "Si3Ge", "space_group": "P-4m2", "lattice_lengths_A": [3.868, 3.868, 5.496], "face": "(112)", "cells_in_the_ending": 1, "outer_planes_before_relaxing": "Si₃Ge, Si₃Ge at 2.0 Å", "on_the_relaxed_bare_face": "each element's outermost atom lies at a depth of 0.0 Å for Ge and 0.2 Å for Si", "note": "The lattice lengths are the unstrained crystal's, and the bare levels the strained film's.", "hse06_gap_eV": 0.82, "r2scan_rvv10_gap_without_spin_orbit_coupling_eV": 0.47, "spin_orbit_coupling_included": true, "bare_ionisation_energy_eV": 5.52, "bare_electron_affinity_eV": 4.7}, "fit": "1 cell of Si₃Ge(112) on 2 of VFeSb(110), with [1-10] along [001], in 46.6 Å² and 118 atoms; the film is strained by +4.9% and +4.7% in the plane and −2.2% along its normal", "values": {"valence_offset_eV": -0.12, "conduction_offset_eV": -0.74, "work_of_separation_J_per_m2": 3.3, "shortest_distance_across_A": 2.24, "interface_dipole_eV": 0.48, "alignment": "between types I and II, as the two valence edges are nearly level"}, "standard_errors": {}, "definitions": {"valence_offset_eV": "The film's valence edge less the substrate's.", "conduction_offset_eV": "The film's conduction edge less the substrate's.", "work_of_separation_J_per_m2": "The energy to part the interface into two relaxed slabs, with the film still strained.", "shortest_distance_across_A": "The shortest distance between an atom of the substrate and one of the film.", "interface_dipole_eV": "How far joining raises the film's levels against the substrate's, from where a common vacuum level puts them."}, "search": ["the learned potential PET-MAD, with D3's dispersion, relaxed 32 placings, and has a work of separation of 3.27 J/m² for this one", "VFeSb ends, before relaxing and in one cell of its face, in VFeSb, VFeSb at 2.0 Å", "Si₃Ge ends, before relaxing and in one cell of its face, in Si₃Ge, Si₃Ge at 2.0 Å", "Si₃Ge's indices are on its ordered cell's axes, and its (112) is the (110) face of its parent diamond structure", "the far face of Si₃Ge, away from the interface, is capped with hydrogen, which the count of atoms includes"], "other_endings": [], "bonding": "shortest distance across 2.24 Å (Si–Fe, the film's atom first); contacts within 1.17 times their covalent radii and 0.7 Å of both atoms' shortest: Si–Fe 4.3 per nm² at 2.24 Å, Si–V 10.7 per nm² at 2.49–2.80 Å, Ge–V 2.1 per nm² at 2.50 Å, Si–Sb 2.1 per nm² at 2.70 Å, Ge–Sb 2.1 per nm² at 2.73 Å", "structure": {"cell_A": [[0.0, 5.738, 0.0], [-8.115, 0.0, 0.0], [0.0, 0.0, 57.6]], "symbols": "V Fe Sb V Fe Sb V Fe Sb V Fe Sb V Fe Sb V Fe Sb V Fe Sb V Fe Sb V Fe Sb V Fe Sb V Fe Sb V Fe Sb V Fe Sb V Fe Sb V Fe Sb V Fe Sb V Fe Sb V Fe Sb V Fe Sb V Fe Sb V Fe Sb V Fe Sb Si Ge Si Si Si Ge Si Si Si Ge Si Si Si Ge Si Si Si Ge Si Si Si Ge Si Si Si Ge Si Si Si Ge Si Si Si Ge Si Si Si Ge Si Si Si Ge Si Si Si Ge Si Si H H H H", "substrate_atoms": 66, "positions_from_the_learned_potential_A": [[-4.06, 5.59, 6.95], [-2.03, 4.2, 6.95], [-4.06, 2.68, 6.52], [-2.03, 2.85, 8.65], [-4.06, 1.35, 8.73], [-2.03, 5.71, 8.86], [-4.06, 5.7, 10.84], [-2.03, 4.27, 10.86], [-4.06, 2.83, 10.75], [-2.03, 2.87, 12.82], [-4.06, 1.43, 12.82], [-2.03, 0.0, 12.82], [-4.06, 0.0, 14.85], [-2.03, 4.3, 14.85], [-4.06, 2.87, 14.85], [-2.03, 2.87, 16.88], [-4.06, 1.43, 16.88], [-2.03, 0.0, 16.88], [-4.06, 0.0, 18.91], [-2.03, 4.3, 18.91], [-4.06, 2.87, 18.91], [-2.03, 2.87, 20.94], [-4.06, 1.43, 20.94], [-2.03, 0.0, 20.94], [-4.06, 5.72, 22.95], [-2.03, 4.28, 22.92], [-4.06, 2.85, 22.98], [-2.03, 2.8, 25.02], [-4.06, 1.39, 24.99], [-2.03, 5.7, 24.94], [-4.05, 5.58, 26.97], [-2.03, 4.27, 26.9], [-4.05, 2.76, 27.09], [-0.0, 5.59, 6.95], [-6.09, 4.2, 6.95], [-0.0, 2.68, 6.52], [-6.09, 2.85, 8.65], [-0.0, 1.35, 8.73], [-6.09, 5.71, 8.86], [-8.11, 5.7, 10.84], [-6.09, 4.27, 10.86], [-0.0, 2.83, 10.75], [-6.09, 2.87, 12.82], [0.0, 1.43, 12.82], [-6.09, 0.0, 12.82], [0.0, 0.0, 14.85], [-6.09, 4.3, 14.85], [0.0, 2.87, 14.85], [-6.09, 2.87, 16.88], [0.0, 1.43, 16.88], [-6.09, 0.0, 16.88], [0.0, 0.0, 18.91], [-6.09, 4.3, 18.91], [0.0, 2.87, 18.91], [-6.09, 2.87, 20.94], [0.0, 1.43, 20.94], [-6.09, 0.0, 20.94], [-8.11, 5.71, 22.95], [-6.09, 4.27, 22.91], [-8.12, 2.84, 22.99], [-6.08, 2.8, 25.02], [-0.0, 1.37, 24.99], [-6.08, 5.7, 24.94], [-0.0, 5.58, 26.96], [-6.08, 4.27, 26.9], [-8.11, 2.78, 27.07], [-4.13, 2.63, 49.78], [-2.06, 3.92, 49.77], [-6.15, 3.93, 49.75], [-0.03, 2.58, 49.75], [-6.16, 5.46, 47.95], [-4.1, 1.08, 47.95], [-0.05, 1.08, 47.93], [-2.06, 5.44, 47.91], [-0.08, 2.57, 46.06], [-6.14, 3.95, 46.05], [-2.09, 3.97, 46.04], [-4.09, 2.56, 46.02], [-2.12, 5.44, 44.16], [-0.05, 1.08, 44.15], [-4.12, 1.09, 44.14], [-6.12, 5.42, 44.13], [-4.14, 2.57, 42.27], [-2.07, 3.95, 42.26], [-6.14, 3.96, 42.25], [-0.02, 2.55, 42.24], [-6.16, 5.44, 40.37], [-4.09, 1.08, 40.36], [-0.04, 1.09, 40.35], [-2.04, 5.42, 40.34], [-0.06, 2.57, 38.47], [-6.11, 3.95, 38.47], [-2.06, 3.96, 38.45], [-4.06, 2.55, 38.45], [-2.08, 5.44, 36.58], [-0.02, 1.08, 36.57], [-4.08, 1.09, 36.56], [-6.08, 5.42, 36.55], [-4.1, 2.57, 34.68], [-2.03, 3.95, 34.68], [-6.1, 3.96, 34.66], [-8.1, 2.55, 34.66], [-6.12, 5.43, 32.79], [-4.06, 1.08, 32.78], [-0.01, 1.08, 32.78], [-2.01, 5.42, 32.75], [-0.03, 2.6, 30.95], [-6.08, 3.97, 30.86], [-2.04, 3.97, 30.86], [-4.03, 2.59, 30.88], [-2.06, 5.31, 28.9], [-0.01, 1.03, 29.17], [-4.04, 1.02, 29.14], [-6.04, 5.36, 28.87], [-4.13, 1.86, 51.06], [-2.04, 4.73, 51.08], [-6.18, 4.68, 51.04], [-0.01, 1.82, 51.04]], "relaxed_positions_A": [[-4.06, 5.59, 6.95], [-2.03, 4.2, 6.95], [-4.06, 2.68, 6.52], [-2.03, 2.85, 8.65], [-4.06, 1.35, 8.73], [-2.03, 5.71, 8.86], [-4.06, 5.7, 10.84], [-2.03, 4.27, 10.86], [-4.06, 2.83, 10.75], [-2.03, 2.87, 12.82], [-4.06, 1.43, 12.82], [-2.03, 0.0, 12.82], [-4.06, 0.0, 14.85], [-2.03, 4.3, 14.85], [-4.06, 2.87, 14.85], [-2.03, 2.87, 16.88], [-4.06, 1.43, 16.88], [-2.03, 0.0, 16.88], [-4.06, 0.0, 18.91], [-2.03, 4.3, 18.91], [-4.06, 2.87, 18.91], [-2.03, 2.87, 20.94], [-4.06, 1.43, 20.94], [-2.03, 0.0, 20.94], [-4.06, 5.72, 22.95], [-2.03, 4.29, 22.94], [-4.06, 2.85, 22.99], [-2.03, 2.83, 25.03], [-4.06, 1.41, 25.02], [-2.03, 5.74, 24.95], [-4.05, 5.63, 27.0], [-2.03, 4.32, 26.92], [-4.06, 2.82, 27.08], [-0.0, 5.59, 6.95], [-6.09, 4.2, 6.95], [-0.0, 2.68, 6.52], [-6.09, 2.85, 8.65], [-0.0, 1.35, 8.73], [-6.09, 5.71, 8.86], [-8.11, 5.7, 10.84], [-6.09, 4.27, 10.86], [-0.0, 2.83, 10.75], [-6.09, 2.87, 12.82], [0.0, 1.43, 12.82], [-6.09, 0.0, 12.82], [0.0, 0.0, 14.85], [-6.09, 4.3, 14.85], [0.0, 2.87, 14.85], [-6.09, 2.87, 16.88], [0.0, 1.43, 16.88], [-6.09, 0.0, 16.88], [0.0, 0.0, 18.91], [-6.09, 4.3, 18.91], [0.0, 2.87, 18.91], [-6.09, 2.87, 20.94], [0.0, 1.43, 20.94], [-6.09, 0.0, 20.94], [-8.11, 5.72, 22.95], [-6.09, 4.29, 22.94], [-8.11, 2.85, 22.99], [-6.08, 2.83, 25.03], [-0.0, 1.41, 25.02], [-6.09, 5.74, 24.95], [-0.01, 5.64, 27.0], [-6.08, 4.32, 26.92], [-8.12, 2.83, 27.07], [-4.12, 2.72, 49.82], [-2.05, 4.01, 49.81], [-6.14, 4.02, 49.79], [-0.02, 2.67, 49.79], [-6.15, 5.55, 47.99], [-4.09, 1.17, 47.99], [-0.04, 1.17, 47.97], [-2.05, 5.53, 47.96], [-0.07, 2.66, 46.1], [-6.12, 4.04, 46.09], [-2.08, 4.06, 46.08], [-4.08, 2.65, 46.06], [-2.11, 5.53, 44.2], [-0.04, 1.17, 44.2], [-4.11, 1.18, 44.18], [-6.11, 5.51, 44.18], [-4.13, 2.66, 42.31], [-2.06, 4.04, 42.3], [-6.13, 4.05, 42.29], [-0.01, 2.64, 42.28], [-6.14, 5.53, 40.41], [-4.08, 1.17, 40.4], [-0.03, 1.18, 40.39], [-2.03, 5.51, 40.38], [-0.05, 2.66, 38.52], [-6.1, 4.04, 38.51], [-2.05, 4.05, 38.5], [-4.05, 2.64, 38.49], [-2.07, 5.53, 36.62], [-0.0, 1.17, 36.61], [-4.07, 1.18, 36.6], [-6.07, 5.51, 36.59], [-4.09, 2.66, 34.73], [-2.02, 4.04, 34.72], [-6.09, 4.05, 34.71], [-8.09, 2.64, 34.7], [-6.11, 5.51, 32.81], [-4.06, 1.17, 32.82], [-0.0, 1.17, 32.82], [-2.01, 5.5, 32.78], [-0.03, 2.69, 30.98], [-6.08, 4.06, 30.86], [-2.03, 4.07, 30.86], [-4.03, 2.68, 30.93], [-2.06, 5.4, 28.88], [-0.01, 1.11, 29.19], [-4.05, 1.11, 29.17], [-6.06, 5.44, 28.86], [-4.12, 1.95, 51.1], [-2.03, 4.82, 51.12], [-6.16, 4.77, 51.09], [-0.0, 1.91, 51.08]], "largest_force_eV_per_A": 0.067}, "notes_on_the_results": {"warnings": ["Alone, the slab of VFeSb has states deep in its gap, as a face that isn't fully reconstructed does. Its bare levels, the dipole and the work may therefore be far from a real surface's, and so may the line-up where the crystals hardly bond."]}, "run_times": ["structure search with the learned potential PET-MAD and D3 (118 atoms): 212 s on 16 vCPUs (Intel Xeon).", "r²SCAN+rVV10 potentials and edges of a bulk crystal in our DFT code, 2 runs (3 to 4 atoms): 4 to 7 s each on 16 vCPUs (AMD EPYC, Intel Xeon).", "HSE06 band edges of a bulk crystal in our DFT code, 2 runs (3 to 4 atoms): 7 to 13 s each on 16 vCPUs (AMD EPYC).", "r²SCAN+rVV10 relaxation of a slab in our DFT code, 3 runs (52 to 118 atoms): 77 to 306 s each on 16 vCPUs (AMD EPYC).", "r²SCAN+rVV10 single point of a slab in our DFT code, 3 runs (52 to 118 atoms): 30 to 221 s each on 16 vCPUs (AMD EPYC, Intel Xeon)."]}